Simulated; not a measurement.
{"formula": "Cs2SrCd2O4", "space_group": "C2/m", "property": "effective masses", "method": {"name": "r²SCAN without spin–orbit coupling or phonons, as the bare bands' conductivity masses, averaged over each edge's carriers at 300 K", "program": "The DFT code and BoltzTraP2 26.3.1", "known_error": "We have no test on bands as narrow as its holes', whose masses depend strongly on the functional, and whose real carriers often hop as small polarons, while in our tests the electrons' masses of 12 semiconductors were 8% off HSE06's."}, "notes": ["A carrier's mass is the harmonic mean over directions.", "The distance to the next band is the least at one k-point, among the states within 0.1 eV of the edge.", "Coordinates of k are in the reciprocal axes of the conventional cell.", "The remaining notes are on the crystal's structure and ground state.", "The gap of an oxide of Zn, Cd, In or tetravalent Sn in r²SCAN is often half the real one."], "caution": "Some of these results are doubtful; see the notes after them.", "structure": {"cell": {"a": 13.7, "b": 3.87, "c": 9.686, "beta": 131.66}, "sites": [["Cs", "4i", 0.1665, 0, 0.7686], ["Sr", "2a", 0, 0, 0], ["Cd", "4i", 0.3668, 0, 0.6347], ["O", "4i", 0.217, 0, 0.338], ["O", "4i", 0.4412, 0, 0.1097]], "relaxed_in": "r²SCAN", "starting_structure": "a guess, made by putting other elements into another crystal's structure, and relaxing or resizing it with learned potentials"}, "values": {"electron_mass_mₑ": 0.41, "electron_masses_by_direction_mₑ": {"at 22° from the normal to the ab plane": 0.26, "at 3° from [10−1]": 0.56, "along b": 0.59}, "electron_density_of_states_mass_mₑ": 0.43, "effective_density_of_conduction_states_at_300_K_per_cm3": 7.1e+18, "conduction_bottom_at": "Γ", "distance_to_the_next_conduction_band_eV": 1.93, "hole_mass_mₑ": 3.0, "hole_masses_by_direction_mₑ": {"at 2° from [10−1]": 2.2, "along b": 2.5, "at 22° from the normal to the ab plane": 7.2}, "hole_density_of_states_mass_mₑ": 6.0, "effective_density_of_valence_states_at_300_K_per_cm3": 3.6e+20, "valence_top_at": "near k = (1, 0.27, −0.5)", "distance_to_the_next_valence_band_eV": 0.03}, "ground_state": {"method": "r²SCAN", "program": "dft", "energy_above_hull_meV_per_atom": 0, "magnetic_order": "none"}, "notes_on_the_results": {"notes": ["A check of the slopes at some points suggests that the interpolation makes the holes about 10% too heavy."]}, "run_times": {"this_property": ["r²SCAN single point with band energies (9 atoms, 48 k-points, bands at 85 k-points): 12 s on 4 vCPUs (AMD EPYC).", "r²SCAN single point with band energies, 4 runs (9 atoms, 48 k-points): from 6 s (bands at 266 k-points) to 10 s (bands at 320 k-points) on 16 vCPUs (AMD EPYC), summing to 31 s.", "BoltzTraP2, band interpolation and Boltzmann transport (9 atoms, 5 bands, 612 irreducible k-points): 7 s on 4 vCPUs (AMD EPYC).", "Together these used 9.5 vCPU-minutes."]}}